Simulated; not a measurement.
{"step": "Ta(NH)Br2* → TaNBr2* + H*", "face": "ε-TaN(10-11)", "method": "r²SCAN+rVV10 single points in two plane-wave PAW programs, our DFT code and VASP 6.6.1 (at 600 eV, mostly on its GW or hard potentials, with real-space projectors and from a rough start in RPBE), on a saddle and the minima on its two sides, as rev-vdW-DF2 made them from a learned potential's path. They share the slab of 96 atoms, the k-mesh and the smearing. Both values are without spin, so that they can be compared. rev-vdW-DF2 found no moment at the saddle, though r²SCAN may have a lower, magnetic state. The minima needn't be the lowest states of the reactants and products, and a star marks what is adsorbed. This tests the programs, and says nothing of the functional's own error.", "bonded": {"before": "Ta to 1 N and 4 Ta; Br to 1 Ta; N to 2 Ta", "top": "Ta to 1 N and 4 Ta; Br to 1 Ta; N to 2 Ta; H to 1 Ta", "after": "Ta to 1 N and 4 Ta; Br to 1 Ta; N to 2 Ta; H to 1 N"}, "top_above_the_minimum_before_it_eV": {"our DFT code": 1.065, "VASP": 1.058, "difference": "0.007 eV, 0.7% of their mean size"}, "top_above_the_minimum_after_it_eV": {"our DFT code": 1.008, "VASP": 0.998, "difference": "0.010 eV, 1.0% of their mean size"}, "run_times": ["r²SCAN+rVV10 single point on a slab in our DFT code, with a search for lower electronic states, 3 runs (101 atoms): 347 to 864 s each on 16 vCPUs (AMD EPYC, Intel Xeon)."]}